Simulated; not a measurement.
{"material": "R-3m SmSI(0001) on F-43m AlP(110)", "family": "junctions of semiconductors and insulators", "design": {"substrate": "AlP", "film": "SmSI", "fit": 1}, "method": "One abrupt interface between two stoichiometric slabs in vacuum, at 0 K, with the film strained to the substrate. Indices are on the axes of each space group's standard setting. Each crystal was relaxed beforehand in r²SCAN+rVV10 in VASP. The learned potential PET-MAD ranked its faces and endings, and with D3 chose the arrangement, and but for magnetic metals and some other magnets set the film's thinning and inner displacements and each slab's far face, which DFT holds as they are. r²SCAN+rVV10 in our DFT code (PAW, 480 eV, dipole correction) relaxed up to 6 Å on each side of the interface, and the same atoms of each slab alone, for up to three pairs of endings. The values are those of the pair with the highest work of separation less the cost of its two cuts, which is the potential's less what the bare slabs gain in DFT. Band edges are those of the unstrained bulk crystals in HSE06, plus any spin–orbit shift from r²SCAN in VASP, lined up by the atoms' potentials in each slab's middle, and followed to the interface along any field there.", "check_against_measurements": {"summary": "The valence offsets were compared with published measurements on 103 pairs, whatever face was measured, and the conduction offsets on 40, many of them derived from measured gaps. They were 0.91 and 0.93 eV off (root mean square). Half of the valence offsets were within 0.38 eV, but 19 missed by over 1 eV, and the worst by 3.9 eV. Sorted afterwards, those with a face that is said to be made neutral by a partly filled plane, or with a warning of a field, did no better than predicting no change, and those with a gap of over 6 eV were about 1.2 eV off. The work and the dipole are unchecked. About a fifth of the library was added after this comparison: most of its magnets, ordered alloys and semimetals, every crystal of over 24 atoms, and those with Pr, Nd or a noble gas.", "properties": {"valence offset": {"bar": "missed, with a mean error in a change of 0.92 eV, against a bar of 0.35 and 1.76 for predicting no change", "least_change_taken_as_resolved": "0.95 eV"}, "conduction offset": {"bar": "missed, with a mean error in a change of 0.70 eV, against a bar of 0.35 and 1.42 for predicting no change", "least_change_taken_as_resolved": "0.95 eV"}}}, "known_limit": "Where our DFT code holds a lanthanide's 4f shell in the core, it uses pslibrary's PAW files with an added f projector. That projector was set by agreement with VASP, so a repeat in VASP isn't wholly independent. Our DFT code often warns that a k-mesh, which is shifted off Γ, lacks the crystal's symmetry. For 107 bulk crystals with that warning, the HSE06 gaps were within 0.1 eV of VASP's. Its effect on the slabs is untested.", "warnings": ["The 4f electrons of Sm are held in the core, as for a trivalent atom, by pslibrary's PAW files with an added f projector that was set by agreement with VASP.", "Nothing tests how far the two crystals would react in time, or whether this interface could be grown. Other faces, endings or oxygen contents can give very different values."], "substrate": {"formula": "AlP", "space_group": "F-43m", "lattice_lengths_A": [5.464, 5.464, 5.464], "face": "(110)", "cells_in_the_ending": 1, "outer_planes_before_relaxing": "AlP, AlP at 1.9 Å", "on_the_relaxed_bare_face": "each element's outermost atom lies at a depth of 0.0 Å for P and 0.6 Å for Al", "hse06_gap_eV": 2.27, "r2scan_rvv10_gap_without_spin_orbit_coupling_eV": 1.86, "spin_orbit_coupling_included": false, "bare_ionisation_energy_eV": 6.28, "bare_electron_affinity_eV": 4.02}, "film": {"formula": "SmSI", "space_group": "R-3m", "lattice_lengths_A": [4.557, 4.557, 32.732], "face": "(0001)", "cells_in_the_ending": 1, "outer_planes_before_relaxing": "I, Sm at 2.0 Å, S at 2.8 Å", "on_the_relaxed_bare_face": "each element's outermost atom lies at a depth of 0.0 Å for I, 2.1 Å for Sm and 2.9 Å for S", "note": "The lattice lengths are the unstrained crystal's, and the bare levels the strained film's.", "hse06_gap_eV": 3.18, "r2scan_rvv10_gap_without_spin_orbit_coupling_eV": 2.68, "spin_orbit_coupling_included": true, "bare_ionisation_energy_eV": 6.45, "bare_electron_affinity_eV": 3.27}, "fit": "5 cells of SmSI(0001) on 4 of AlP(110), with [10-10] along [1-10], in 84.4 Å² and 140 atoms; the film is strained by −2.1% and −4.1% in the plane and +3.0% along its normal", "values": {"valence_offset_eV": -0.46, "conduction_offset_eV": 0.45, "work_of_separation_J_per_m2": 0.21, "shortest_distance_across_A": 3.77, "interface_dipole_eV": -0.3, "alignment": "straddling (type I), with the lower conduction edge in AlP and the higher valence edge in AlP"}, "standard_errors": {}, "definitions": {"valence_offset_eV": "The film's valence edge less the substrate's.", "conduction_offset_eV": "The film's conduction edge less the substrate's.", "work_of_separation_J_per_m2": "The energy to part the interface into two relaxed slabs, with the film still strained.", "shortest_distance_across_A": "The shortest distance between an atom of the substrate and one of the film.", "interface_dipole_eV": "How far joining raises the film's levels against the substrate's, from where a common vacuum level puts them."}, "search": ["the learned potential PET-MAD, with D3's dispersion, relaxed 32 placings, and has a work of separation of 0.17 J/m² for this one", "AlP ends, before relaxing and in one cell of its face, in AlP, AlP at 1.9 Å", "SmSI ends, before relaxing and in one cell of its face, in I, Sm at 2.0 Å, S at 2.8 Å", "the potential has no spin, and was given Y in place of Sm"], "other_endings": [], "bonding": "shortest distance across 3.77 Å (I–P, the film's atom first); contacts within 1.17 times their covalent radii and 0.7 Å of both atoms' shortest: none", "structure": {"cell_A": [[-7.727, 0.0, 0.0], [-3.863, -10.927, 0.0], [0.0, 0.0, 53.76]], "symbols": "Al P Al P Al P Al P Al P Al P Al P Al P Al P Al P Al P Al P Al P Al P Al P Al P Al P Al P Al P Al P Al P Al P Al P Al P Al P Al P Al P Al P Al P Al P Al P Al P Al P Al P Al P Al P Al P Al P Al P Al P I Sm S S Sm I I Sm S S Sm I I Sm S S Sm I I Sm S S Sm I I Sm S S Sm I I Sm S S Sm I I Sm S S Sm I I Sm S S Sm I I Sm S S Sm I I Sm S S Sm I", "substrate_atoms": 80, "positions_from_the_learned_potential_A": [[-5.8, -3.14, 7.64], [-7.73, -4.24, 7.03], [-7.73, -5.46, 9.05], [-5.8, -1.36, 9.15], [-5.79, -2.75, 11.08], [-7.73, -4.12, 11.04], [-7.73, -5.46, 12.99], [-5.8, -1.37, 12.99], [-5.8, -2.73, 14.92], [-7.73, -4.1, 14.92], [-7.73, -5.46, 16.85], [-5.8, -1.37, 16.85], [-5.8, -2.73, 18.79], [-7.73, -4.1, 18.79], [-7.73, -5.48, 20.7], [-5.8, -1.39, 20.73], [-5.8, -2.73, 22.72], [-7.73, -4.1, 22.63], [-7.72, -5.86, 24.15], [-5.8, -1.51, 24.75], [-1.94, -3.14, 7.64], [-3.87, -4.24, 7.03], [-3.86, -5.46, 9.05], [-1.93, -1.36, 9.15], [-1.93, -2.75, 11.08], [-3.86, -4.12, 11.04], [-3.86, -5.46, 12.99], [-1.93, -1.37, 12.99], [-1.93, -2.73, 14.92], [-3.86, -4.1, 14.92], [-3.86, -5.46, 16.85], [-1.93, -1.37, 16.85], [-1.93, -2.73, 18.79], [-3.86, -4.1, 18.79], [-3.86, -5.48, 20.7], [-1.93, -1.39, 20.73], [-1.93, -2.72, 22.72], [-3.86, -4.09, 22.64], [-3.86, -5.87, 24.14], [-1.93, -1.51, 24.74], [-5.8, -8.6, 7.64], [-7.73, -9.7, 7.03], [-7.73, -10.92, 9.05], [-5.8, -6.83, 9.15], [-5.79, -8.21, 11.08], [-7.73, -9.59, 11.04], [-3.86, 0.0, 12.99], [-5.8, -6.83, 12.99], [-5.8, -8.2, 14.92], [-7.73, -9.56, 14.92], [-3.86, 0.0, 16.85], [-5.8, -6.83, 16.85], [-5.8, -8.2, 18.79], [-7.73, -9.56, 18.79], [-3.86, -0.02, 20.69], [-5.79, -6.85, 20.73], [-5.8, -8.19, 22.72], [-7.73, -9.56, 22.63], [-3.86, -0.41, 24.14], [-5.79, -6.97, 24.74], [-9.66, -8.6, 7.64], [-3.87, -9.7, 7.03], [-3.86, -10.92, 9.05], [-9.66, -6.83, 9.15], [-9.66, -8.21, 11.08], [-3.86, -9.59, 11.04], [0.0, 0.0, 12.99], [-9.66, -6.83, 12.99], [-9.66, -8.2, 14.92], [-3.86, -9.56, 14.92], [0.0, 0.0, 16.85], [-9.66, -6.83, 16.85], [-9.66, -8.2, 18.79], [-3.86, -9.56, 18.79], [-7.73, -0.01, 20.7], [-9.66, -6.85, 20.73], [-9.66, -8.19, 22.72], [-3.86, -9.56, 22.64], [-7.73, -0.39, 24.16], [-9.66, -6.98, 24.74], [-8.93, -5.97, 46.73], [-7.66, -3.78, 44.73], [-6.35, -5.97, 43.93], [-7.68, -3.78, 41.93], [-6.38, -5.97, 41.08], [-5.09, -3.79, 39.04], [-7.65, -3.78, 35.67], [-6.37, -5.97, 33.62], [-5.07, -3.78, 32.77], [-6.4, -5.97, 30.77], [-8.96, -5.97, 29.98], [-7.68, -3.8, 27.95], [-5.07, -8.16, 46.73], [-3.79, -5.97, 44.73], [-10.21, -8.16, 43.93], [-3.82, -5.97, 41.93], [-10.24, -8.16, 41.08], [-8.96, -5.97, 39.04], [-3.79, -5.97, 35.67], [-10.24, -8.15, 33.62], [-8.93, -5.97, 32.77], [-10.28, -8.16, 30.76], [-5.11, -8.15, 29.98], [-3.81, -5.94, 28.0], [-1.21, -1.6, 46.73], [-3.79, -10.34, 44.73], [-6.35, -1.6, 43.93], [-3.82, -10.34, 41.93], [-6.38, -1.6, 41.08], [-8.96, -10.34, 39.04], [-3.79, -10.34, 35.67], [-6.37, -1.6, 33.62], [-8.93, -10.34, 32.77], [-6.42, -1.59, 30.76], [-1.24, -1.61, 29.98], [-3.82, -10.34, 27.94], [-8.93, -10.34, 46.73], [-7.66, -8.16, 44.73], [-6.35, -10.34, 43.93], [-7.68, -8.16, 41.93], [-6.38, -10.34, 41.08], [-5.09, -8.16, 39.04], [-7.65, -8.15, 35.67], [-6.37, -10.34, 33.62], [-5.07, -8.15, 32.77], [-6.39, -10.34, 30.78], [-8.95, -10.34, 29.99], [-7.67, -8.18, 27.99], [-5.07, -3.79, 46.73], [-3.79, -1.6, 44.73], [-2.48, -3.79, 43.93], [-3.82, -1.6, 41.93], [-2.51, -3.78, 41.08], [-1.23, -1.6, 39.04], [-3.79, -1.6, 35.67], [-2.51, -3.78, 33.62], [-1.2, -1.6, 32.77], [-2.53, -3.79, 30.78], [-5.09, -3.78, 29.99], [-3.81, -1.6, 28.04]], "relaxed_positions_A": [[-5.8, -3.14, 7.64], [-7.73, -4.24, 7.03], [-7.73, -5.46, 9.05], [-5.8, -1.36, 9.15], [-5.79, -2.75, 11.08], [-7.73, -4.12, 11.04], [-7.73, -5.46, 12.99], [-5.8, -1.37, 12.99], [-5.8, -2.73, 14.92], [-7.73, -4.1, 14.92], [-7.73, -5.46, 16.85], [-5.8, -1.37, 16.85], [-5.8, -2.73, 18.79], [-7.73, -4.1, 18.79], [-7.73, -5.47, 20.7], [-5.8, -1.39, 20.74], [-5.8, -2.72, 22.73], [-7.73, -4.09, 22.65], [-7.72, -5.84, 24.18], [-5.8, -1.51, 24.76], [-1.94, -3.14, 7.64], [-3.87, -4.24, 7.03], [-3.86, -5.46, 9.05], [-1.93, -1.36, 9.15], [-1.93, -2.75, 11.08], [-3.86, -4.12, 11.04], [-3.86, -5.46, 12.99], [-1.93, -1.37, 12.99], [-1.93, -2.73, 14.92], [-3.86, -4.1, 14.92], [-3.86, -5.46, 16.85], [-1.93, -1.37, 16.85], [-1.93, -2.73, 18.79], [-3.86, -4.1, 18.79], [-3.86, -5.47, 20.7], [-1.93, -1.39, 20.73], [-1.93, -2.72, 22.73], [-3.86, -4.09, 22.65], [-3.86, -5.84, 24.18], [-1.93, -1.51, 24.75], [-5.8, -8.6, 7.64], [-7.73, -9.7, 7.03], [-7.73, -10.92, 9.05], [-5.8, -6.83, 9.15], [-5.79, -8.21, 11.08], [-7.73, -9.59, 11.04], [-3.86, 0.0, 12.99], [-5.8, -6.83, 12.99], [-5.8, -8.2, 14.92], [-7.73, -9.56, 14.92], [-3.86, 0.0, 16.85], [-5.8, -6.83, 16.85], [-5.8, -8.2, 18.79], [-7.73, -9.56, 18.79], [-3.86, -0.01, 20.7], [-5.79, -6.85, 20.74], [-5.8, -8.18, 22.73], [-7.72, -9.55, 22.64], [-3.86, -0.39, 24.16], [-5.79, -6.97, 24.75], [-9.66, -8.6, 7.64], [-3.87, -9.7, 7.03], [-3.86, -10.92, 9.05], [-9.66, -6.83, 9.15], [-9.66, -8.21, 11.08], [-3.86, -9.59, 11.04], [0.0, 0.0, 12.99], [-9.66, -6.83, 12.99], [-9.66, -8.2, 14.92], [-3.86, -9.56, 14.92], [0.0, 0.0, 16.85], [-9.66, -6.83, 16.85], [-9.66, -8.2, 18.79], [-3.86, -9.56, 18.79], [-7.73, -0.01, 20.71], [-9.66, -6.85, 20.74], [-9.65, -8.18, 22.73], [-3.86, -9.55, 22.65], [-7.72, -0.37, 24.19], [-9.66, -6.97, 24.75], [-8.95, -5.97, 46.85], [-7.67, -3.79, 44.85], [-6.36, -5.97, 44.05], [-7.7, -3.79, 42.05], [-6.39, -5.97, 41.2], [-5.11, -3.79, 39.15], [-7.67, -3.79, 35.78], [-6.39, -5.97, 33.74], [-5.08, -3.79, 32.89], [-6.42, -5.97, 30.85], [-8.97, -5.98, 29.99], [-7.68, -3.81, 27.9], [-5.08, -8.16, 46.85], [-3.81, -5.97, 44.85], [-10.23, -8.16, 44.05], [-3.83, -5.97, 42.05], [-10.25, -8.16, 41.2], [-8.97, -5.97, 39.15], [-3.8, -5.97, 35.78], [-10.25, -8.16, 33.74], [-8.94, -5.97, 32.89], [-10.29, -8.15, 30.84], [-5.12, -8.15, 29.98], [-3.82, -5.93, 27.96], [-1.22, -1.6, 46.85], [-3.81, -10.34, 44.85], [-6.36, -1.6, 44.05], [-3.83, -10.34, 42.05], [-6.39, -1.6, 41.2], [-8.97, -10.34, 39.15], [-3.8, -10.34, 35.78], [-6.39, -1.6, 33.74], [-8.94, -10.34, 32.89], [-6.43, -1.59, 30.84], [-1.25, -1.61, 29.98], [-3.82, -10.33, 27.89], [-8.95, -10.34, 46.85], [-7.67, -8.16, 44.85], [-6.36, -10.34, 44.05], [-7.7, -8.16, 42.05], [-6.39, -10.34, 41.2], [-5.11, -8.16, 39.15], [-7.67, -8.16, 35.78], [-6.39, -10.34, 33.74], [-5.08, -8.16, 32.89], [-6.4, -10.34, 30.85], [-8.96, -10.34, 30.0], [-7.68, -8.19, 27.95], [-5.08, -3.79, 46.85], [-3.81, -1.6, 44.85], [-2.5, -3.79, 44.05], [-3.83, -1.6, 42.05], [-2.53, -3.79, 41.2], [-1.24, -1.6, 39.15], [-3.8, -1.6, 35.78], [-2.52, -3.78, 33.74], [-1.22, -1.6, 32.89], [-2.55, -3.79, 30.85], [-5.11, -3.78, 30.01], [-3.82, -1.6, 28.0]], "largest_force_eV_per_A": 0.058}, "notes_on_the_results": {"warnings": ["In the slab of SmSI, the elements' potentials have shifted from the bulk's by amounts that differ by 0.28 eV, and their mean places its edges."]}, "run_times": ["structure search with the learned potential PET-MAD and D3 (140 atoms): 214 s on 16 vCPUs (AMD EPYC).", "r²SCAN+rVV10 potentials and edges of a bulk crystal in our DFT code, 2 runs (2 to 6 atoms): 8 to 12 s each on 16 vCPUs (AMD EPYC).", "HSE06 band edges of a bulk crystal in our DFT code (2 atoms): 4 s on 16 vCPUs (AMD EPYC).", "HSE06 band edges of a bulk crystal in our DFT code (6 atoms): 45 s on 16 vCPUs (AMD EPYC).", "r²SCAN+rVV10 relaxation of a slab in our DFT code, 3 runs (60 to 140 atoms): 91 to 339 s each on 16 vCPUs (Intel Xeon).", "r²SCAN+rVV10 single point of a slab in our DFT code, 3 runs (60 to 140 atoms): 32 to 133 s each on 16 vCPUs (AMD EPYC, Intel Xeon)."]}